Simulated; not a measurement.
{"property": "how strain changes a point defect's energies", "host": "β-Ga2O3", "formula": "Ga2O3", "defect": "Fe on a site of Ga paired with an interstitial Li", "symbol": "Fe_Ga–Li_i", "method": "Plane-wave PAW DFT, in a supercell of 170 sites with one k-point away from Γ, Gaussian smearing of 0.01 eV and no symmetry, at 0 K and without vibrations, dispersion or spin–orbit coupling. Each charge starts from its own lowest site, structure and spin, which a search of many sites, rebonded shapes and random moves had found in r²SCAN and HSE06, without strain and with an older build. HSE06 relaxed the atoms to 0.005 eV/Å without strain, and to 0.01 at each strain of the series. DD-r²SCAN and r²SCAN each moved the atoms again, without strain. Each method has its own lattice and elastic constants, and its cutoff's middle is 510 eV in HSE06, 570 eV in DD-r²SCAN and 570 eV in r²SCAN. DD-r²SCAN is a dielectric-dependent global hybrid on r²SCAN, whose 26.5% of exact exchange is the inverse of r²SCAN's optical permittivity. G₀W₀ gives only the slope of the host's gap, on r²SCAN's orbitals and lattice and among 4×2×2 k-points, and warned that its gap or screening isn't converged. Each relaxed cell was searched for lower electronic states, with an open shell's net spin held. A strained one starts from the unstrained structure and magnetic order, so another form may come lower under strain. Dipoles come from the stress less the perfect supercell's, averaged over the defect's own symmetry. Charged formation energies have Kumagai and Oba's correction, with r²SCAN's static permittivity and its slope in the strain. Their dipoles take the band edge's own slope, in place of the program's estimated offset.", "known_error": "Against measurements, and as a share of their mean size, HSE06 missed the volumes of 12 dopants in Si, Ge, GaAs and diamond by 20% on average, the pressure shifts of 16 levels in Si, Ge, GaAs and InP by 19%, and the traceless dipoles of 6 defects in Si and diamond by 26%, with every clear sign right. Most of those levels' shifts are largely the band's own. No other host was checked, and so no oxide or nitride.", "definitions": "Strain and stress are positive in tension. The conventional cell's a lies along x and its b in the plane of x and y, and tensors are listed as xx, yy, zz, yz, xz and xy. The elastic dipole is minus the formation energy's slope in the strain, with the atoms' chemical potentials fixed. The relaxation volume is that energy's slope in the pressure, where 1 Å³ is 6.24 meV/GPa. It's the crystal's change of volume at a fixed number of sites. An atom's listed neighbours are only its nearest, and may leave out bonds that are over about a tenth longer. A charged defect's values depend on where its electrons go, and have the Fermi level tied to the valence band's top unless they name the conduction band. Where a strain splits either edge, dipoles and slopes take its mean, while the series takes the highest valence state and the lowest conduction one. Under biaxial strain the crystal is a film on the named plane with a free face, and under uniaxial stress a bar along the named direction with free sides, both by linear elasticity. The values hold only for the printed form and its copies under the host's symmetry. Any form on an unlike site or along an unlike bond wasn't strained, though it can lie close in energy and have slopes of the other sign.", "notes": ["At the charge +2: In the search this pair lay above its separated parts at every Fermi level, so it isn't bound, and would last only while they can't move.", "All the methods share a supercell and k-point that needn't have the host's symmetry. Where an unpaired electron has nearly equal orbitals to choose from, that can pick one or turn the dipole."], "host_crystal": {"space_group": "C2/m", "a_b_c_Å": {"HSE06": [12.279, 3.042, 5.808], "DD-r²SCAN": [12.163, 3.017, 5.77], "r²SCAN": [12.256, 3.04, 5.809]}, "β_in_HSE06_degrees": 103.8, "volume_per_atom_Å3": {"HSE06": 10.53, "DD-r²SCAN": 10.28, "r²SCAN": 10.51}, "bulk_modulus_GPa": {"HSE06": 181, "DD-r²SCAN": 197, "r²SCAN": 181}, "elastic_constants_in_HSE06_GPa": {"C11": 246, "C12": 127, "C13": 135, "C15": -19, "C22": 357, "C23": 81, "C25": 14, "C33": 358, "C35": 8, "C44": 52, "C46": 18, "C55": 76, "C66": 99}, "band_gap_eV": {"HSE06": 4.19, "DD-r²SCAN": 5.74, "r²SCAN": 3.02}, "gap_under_pressure_meV_per_GPa": {"HSE06": 46.3, "DD-r²SCAN": 44.7, "r²SCAN": 45.0, "G₀W₀": 53.8}, "dipole_to_add_per_unit_charge_for_the_conduction_band_in_HSE06_eV": [8.4, 7.8, 9.0, 0.0, -0.6, 0.0]}, "states": [{"charge": 2, "net_spin_μB": 4, "structure_in_HSE06": {"point_group_within_0.04_Å": "1", "in_words": "One Fe has 6 O at 1.82 to 2.12 Å, and lies on a site of Ga, which in the perfect crystal has 6 neighbours at a mean 2.00 Å. One Li lies between the sites, with 3 O at 1.74 to 1.83 Å and 2 Ga at 2.30 to 2.37 Å. The largest moments, in μB, are 3.56 on Fe, 0.13 on O and 0.10 on O.", "nearest_atoms_Å": ["Fe 0.91 -0.76 -1.01", "Li -0.89 0.76 1.01", "O 0.68 0.80 0.27", "O -1.95 2.21 1.36", "O -1.94 -0.70 1.37", "O 0.60 -2.15 0.11", "O 2.74 -0.76 -0.69", "O 1.06 0.66 -2.33", "O -0.95 -0.73 -1.57", "O 1.04 -2.32 -2.44", "Ga -2.43 0.77 2.72", "Ga 1.23 0.79 2.08"]}, "Bader_charges_and_volumes_in_HSE06": "Fe +2.04 e and 6.9 Å³; Li +0.87 e and 2.6 Å³; the perfect host's Ga +2.01 e and 7.7 Å³; the perfect host's O -1.34 e and 12.4 Å³", "elastic_dipole_eV": {"HSE06": [7.8, 5.9, 2.3, 3.4, 2.1, 0.8], "DD-r²SCAN": [9.0, 6.9, 2.6, 3.3, 2.4, 0.6], "r²SCAN": [8.2, 6.0, 2.6, 3.2, 1.7, 0.7]}, "relaxation_volume_Å3": {"HSE06": 5.1, "DD-r²SCAN": 5.5, "r²SCAN": 5.4}, "relaxation_volume_with_the_Fermi_level_at_the_conduction_band_Å3": {"HSE06": 20.0, "DD-r²SCAN": 19.8, "r²SCAN": 19.9}, "slopes_of_the_formation_energy": {"meV_per_%_of_biaxial_strain": {"(0 0 1)": {"HSE06": -126, "DD-r²SCAN": -146, "r²SCAN": -128}}, "meV_per_%_of_strain_under_uniaxial_stress": {"[1 0 0]": {"HSE06": -61, "DD-r²SCAN": -70, "r²SCAN": -62}}}}, {"charge": 1, "net_spin_μB": 5, "structure_in_HSE06": {"point_group_within_0.04_Å": "1", "in_words": "One Fe has 6 O at 1.94 to 2.15 Å, and lies on a site of Ga, which in the perfect crystal has 6 neighbours at a mean 2.00 Å. One Li lies between the sites, with 3 O at 1.74 to 1.83 Å and 2 Ga at 2.31 to 2.38 Å. The largest moments, in μB, are 4.25 on Fe, 0.15 on O, 0.12 on O and 0.11 on O.", "nearest_atoms_Å": ["Fe -0.66 -1.53 0.77", "Li 0.68 1.53 -0.77", "O 2.26 1.51 -1.50", "O -0.38 2.98 -0.38", "O -0.37 0.07 -0.40", "O -0.31 -3.07 -0.37", "O -2.60 -1.52 0.46", "O 1.25 -1.50 1.49", "O -0.81 -3.06 2.22", "O -0.83 0.03 2.23", "Ga -0.84 1.52 0.97", "Ga 2.80 1.51 0.31"]}, "Bader_charges_and_volumes_in_HSE06": "Fe +1.98 e and 7.6 Å³; Li +0.87 e and 2.6 Å³", "elastic_dipole_eV": {"HSE06": [12.4, 6.8, 3.4, 0.0, 2.5, -0.1], "DD-r²SCAN": [13.6, 8.0, 3.8, 0.0, 2.7, -0.1], "r²SCAN": [12.7, 7.3, 3.8, 0.0, 2.3, -0.1]}, "relaxation_volume_Å3": {"HSE06": 7.4, "DD-r²SCAN": 7.6, "r²SCAN": 7.8}, "relaxation_volume_with_the_Fermi_level_at_the_conduction_band_Å3": {"HSE06": 14.8, "DD-r²SCAN": 14.8, "r²SCAN": 15.0}, "slopes_of_the_formation_energy": {"meV_per_%_of_biaxial_strain": {"(0 0 1)": {"HSE06": -175, "DD-r²SCAN": -196, "r²SCAN": -180}}, "meV_per_%_of_strain_under_uniaxial_stress": {"[1 0 0]": {"HSE06": -101, "DD-r²SCAN": -110, "r²SCAN": -101}}}}, {"charge": 0, "net_spin_μB": 4, "structure_in_HSE06": {"point_group_within_0.04_Å": "m", "in_words": "One Fe has 6 O at 1.94 to 2.23 Å and 1 Li at 2.23 Å, and lies 0.29 Å from a site of Ga, which in the perfect crystal has 6 neighbours at a mean 2.00 Å. One Li lies between the sites, with 3 O at 1.79 to 1.85 Å, 1 Fe at 2.23 Å and 1 Ga at 2.37 Å. The largest moments, in μB, are 3.61 on Fe.", "nearest_atoms_Å": ["Fe -0.75 0.00 0.82", "Li 0.77 0.00 -0.82", "O 2.34 0.00 -1.66", "O -0.18 1.57 -0.60", "O -0.18 -1.57 -0.59", "O -2.60 0.00 0.25", "O -0.67 -1.64 2.11", "O -0.68 1.65 2.10", "O 1.43 0.00 1.27", "Ga 2.93 0.01 0.15"]}, "Bader_charges_and_volumes_in_HSE06": "Fe +1.44 e and 9.0 Å³; Li +0.87 e and 2.6 Å³", "elastic_dipole_eV": {"HSE06": [14.2, 10.0, 5.9, 0.0, 2.9, 0.0], "DD-r²SCAN": [15.4, 11.3, 6.6, 0.0, 3.1, 0.0], "r²SCAN": [14.3, 10.4, 5.7, 0.0, 2.8, 0.0]}, "relaxation_volume_Å3": {"HSE06": 9.6, "DD-r²SCAN": 9.7, "r²SCAN": 9.7}, "slopes_of_the_formation_energy": {"meV_per_%_of_biaxial_strain": {"(0 0 1)": {"HSE06": -210, "DD-r²SCAN": -231, "r²SCAN": -216}}, "meV_per_%_of_strain_under_uniaxial_stress": {"[1 0 0]": {"HSE06": -103, "DD-r²SCAN": -111, "r²SCAN": -105}}}}], "levels": [{"transition": "(+2/+1)", "above_the_valence_band_eV": {"HSE06": 0.32, "DD-r²SCAN": 0.63, "r²SCAN": 0.17}, "growth_of_its_distance_from_the_valence_band_meV_per_GPa": {"HSE06": 14, "DD-r²SCAN": 14, "r²SCAN": 15}, "growth_of_its_distance_from_the_conduction_band_meV_per_GPa": {"HSE06": 32, "DD-r²SCAN": 31, "r²SCAN": 30}}, {"transition": "(+1/0)", "above_the_valence_band_eV": {"HSE06": 3.07, "DD-r²SCAN": 3.95, "r²SCAN": 2.49}, "growth_of_its_distance_from_the_valence_band_meV_per_GPa": {"HSE06": 13, "DD-r²SCAN": 13, "r²SCAN": 12}, "growth_of_its_distance_from_the_conduction_band_meV_per_GPa": {"HSE06": 33, "DD-r²SCAN": 32, "r²SCAN": 33}}], "agreement_of_the_methods": "Each of the defect's volumes and slopes has 3 methods. Of the 15 that aren't close to zero, they agree on every sign, and their range is a median 7% of the largest size. They agree on the order of the charges' volumes.", "series_in_HSE06": {"hydrostatic_pressure": {"volume_change_%": [-1.5, 0.0, 1.5], "pressure_GPa": [2.8, 0.0, -2.63], "band_gap_eV": [4.316, 4.19, 4.065], "charge_+2": {"change_in_formation_energy_meV": [92, 0, -88], "the_same_at_the_conduction_band_meV": [344, 0, -338], "mean_distance_from_Fe_to_its_5_nearest_O_Å": [1.909, 1.918, 1.926], "mean_distance_from_Li_to_its_3_nearest_O_Å": [1.79, 1.802, 1.814]}, "charge_+1": {"change_in_formation_energy_meV": [129, 0, -122], "the_same_at_the_conduction_band_meV": [255, 0, -247], "mean_distance_from_Fe_to_its_6_nearest_O_Å": [2.026, 2.036, 2.046], "mean_distance_from_Li_to_its_3_nearest_O_Å": [1.789, 1.802, 1.815]}, "charge_0": {"change_in_formation_energy_meV": [166, 0, -158], "mean_distance_from_Fe_to_its_3_nearest_O_Å": [2.027, 2.037, 2.047], "mean_distance_from_Li_to_its_3_nearest_O_Å": [1.813, 1.827, 1.841]}, "(+2/+1)_above_the_valence_band_eV": [0.359, 0.288], "(+1/0)_above_the_valence_band_eV": [3.106, 3.032]}, "biaxial_strain_on_(0 0 1)": {"strain_%": [-2.0, -1.0, 0.0, 1.0, 2.0], "stress_GPa": [-7.17, -3.62, 0.0, 3.62, 7.17], "volume_change_per_unit_strain": 1.39, "band_gap_eV": [4.386, 4.293, 4.19, 4.038, 3.861], "rise_of_the_valence_top_beyond_its_mean_slope_meV": [-2, -1, 0, 41, 98], "charge_+2": {"change_in_formation_energy_meV": [273, 132, 0, -43, -51], "the_same_at_the_conduction_band_meV": [665, 337, 0, -347, -709], "mean_distance_from_Fe_to_its_5_nearest_O_Å": [1.904, 1.91, 1.918, 1.925, 1.933], "mean_distance_from_Li_to_its_3_nearest_O_Å": [1.766, 1.784, 1.802, 1.821, 1.841]}, "charge_+1": {"change_in_formation_energy_meV": [376, 181, 0, -128, -230], "the_same_at_the_conduction_band_meV": [572, 284, 0, -280, -559], "mean_distance_from_Fe_to_its_6_nearest_O_Å": [2.015, 2.025, 2.036, 2.047, 2.057], "mean_distance_from_Li_to_its_3_nearest_O_Å": [1.766, 1.784, 1.802, 1.821, 1.841]}, "charge_0": {"change_in_formation_energy_meV": [446, 216, 0, -205, -402], "mean_distance_from_Fe_to_its_3_nearest_O_Å": [2.015, 2.026, 2.037, 2.049, 2.06], "mean_distance_from_Li_to_its_3_nearest_O_Å": [1.787, 1.806, 1.827, 1.848, 1.87]}}, "uniaxial_stress_along_[1 0 0]": {"strain_%": [-1.0, 0.0, 1.0], "stress_GPa": [-1.6, 0.0, 1.59], "volume_change_per_unit_strain": 0.39, "band_gap_eV": [4.221, 4.19, 4.157], "charge_+2": {"change_in_formation_energy_meV": [57, 0, -60], "the_same_at_the_conduction_band_meV": [119, 0, -127], "mean_distance_from_Fe_to_its_5_nearest_O_Å": [1.915, 1.918, 1.922], "mean_distance_from_Li_to_its_3_nearest_O_Å": [1.797, 1.802, 1.809]}, "charge_+1": {"change_in_formation_energy_meV": [100, 0, -98], "the_same_at_the_conduction_band_meV": [130, 0, -131], "mean_distance_from_Fe_to_its_6_nearest_O_Å": [2.034, 2.036, 2.038], "mean_distance_from_Li_to_its_3_nearest_O_Å": [1.797, 1.802, 1.808]}, "charge_0": {"change_in_formation_energy_meV": [104, 0, -103], "mean_distance_from_Fe_to_its_3_nearest_O_Å": [2.035, 2.037, 2.039], "mean_distance_from_Li_to_its_3_nearest_O_Å": [1.822, 1.827, 1.832]}}}, "run_times": ["HSE06 relaxation and search for lower states of the perfect supercell, in the DFT code (170 atoms): 29 s on one H200.", "HSE06 relaxation and search for lower states, in the DFT code, 3 runs (171 atoms): 31 to 47 s each on one H100.", "HSE06 relaxations and searches for lower states under strain of the perfect supercell, in the DFT code, 2 runs (170 atoms): 53 to 57 s each on one H200.", "HSE06 relaxations and searches for lower states under strain of the perfect supercell, in the DFT code (170 atoms): 91 s on one H100.", "HSE06 relaxations and searches for lower states under strain, in the DFT code, 3 runs (171 atoms): 198 to 307 s each on one H100.", "DD-r²SCAN relaxation and search for lower states of the perfect supercell, in the DFT code (170 atoms): 42 s on one H200.", "DD-r²SCAN relaxation and search for lower states, in the DFT code, 3 runs (171 atoms): 45 to 66 s each on one H100.", "r²SCAN relaxation and search for lower states of the perfect supercell, in the DFT code (170 atoms): 139 s on 8 vCPUs (AMD EPYC).", "r²SCAN relaxation and search for lower states, in the DFT code, 3 runs (171 atoms): 327 to 561 s each on 8 vCPUs (AMD EPYC 9755)."]}